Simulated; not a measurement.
{"formula": "Bi(SO4)(OH)", "space_group": "P2_1/c", "property": "Bader charges", "method": {"name": "r²SCAN, with Bader's analysis of the density", "program": "our DFT code", "known_error": "In our tests on over 100 crystals, our DFT code's and VASP's mean charges of an element differed by 0.01 e in the median, and by about 0.3 e at most, in perchlorates, where our DFT code's match a calculation with all the electrons."}, "notes": ["Sites are numbered by element in the order of the structure's list, and are given only where an element's atoms differ by 0.05 e or more.", "A Bader charge is not an oxidation state: in a salt it's usually smaller, and in an alloy it also counts how the atoms share the space.", "Our own script averages the atoms' charges, and gives any maximum of the density on a bond between two like atoms of a non-metal or metalloid to those atoms.", "The values leave out spin–orbit coupling.", "The remaining notes are on the crystal's structure and ground state.", "With spin–orbit coupling a gap in r²SCAN is usually too narrow, so it needn't be nearer the real one than the gap without."], "structure": {"cell": {"a": 4.672, "b": 12.466, "c": 6.929, "beta": 112.6}, "sites": [["Bi", "4e", 0.1282, 0.0645, 0.305], ["H", "4e", 0.1804, 0.6546, 0.968], ["S", "4e", 0.4027, 0.1448, 0.8736], ["O", "4e", 0.1959, 0.5845, 0.0333], ["O", "4e", 0.2103, 0.0623, 0.9299], ["O", "4e", 0.2148, 0.242, 0.8046], ["O", "4e", 0.3149, 0.6671, 0.4421], ["O", "4e", 0.4802, 0.1016, 0.7009]], "relaxed_in": "r²SCAN", "starting_structure": "a guess, made by putting other elements into another crystal's structure, and relaxing or resizing it with learned potentials"}, "values": {"mean_charges_e": {"Bi": 2.16, "H": 0.62, "S": 4.08, "O": -1.37}, "charges_of_unlike_sites_e": {"O1": -1.23, "O2": -1.4, "O3": -1.42, "O4": -1.4, "O5": -1.42}, "mean_basin_volumes_Å3": {"Bi": 16.9, "H": 2.1, "S": 3.4, "O": 14.1}}, "ground_state": {"method": "r²SCAN", "program": "our DFT code", "energy_above_hull_meV_per_atom": 0, "magnetic_order": "none"}, "notes_on_the_results": {"notes": ["The remaining notes are on the crystal's structure and ground state.", "Without spin–orbit coupling, a wide gap in r²SCAN of an oxide of Bi is typically within about 10% of the measured edge of absorption."]}, "run_times": {"this_property": ["Our DFT code, r²SCAN single point with Bader charges (32 atoms, 108 k-points): 41 s on 16 vCPUs (Intel Xeon)."]}}